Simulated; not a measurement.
{"film": "amorphous In–Ga–Zn oxide (In:Ga:Zn = 4:2:3)", "defect": "one added F", "series": "Added F atoms in amorphous In–Ga–Zn oxide (In:Ga:Zn = 4:2:3), from site to site", "method": "Plane-wave PAW DFT in our DFT code, at the one k-point (¼, ¼, ¼) and at the film's own fixed lattice. r²SCAN found the structures, with the middle of a smooth cutoff at 330 eV in the searches and then at 540 eV. HSE06, DD-PBE0 and HISS are single points at those structures, at 510 eV. DD-PBE0 has 1/ε∞ = 0.267 of exact exchange, by the film's calculated ε∞, and HISS is a double range-separated hybrid. An even number of electrons was relaxed without spin, and then tested for a lower magnetic state in r²SCAN, but not in the hybrids. \"HSE06, relaxed\" is no single point, but has each structure converged again in HSE06. At each charge DFT relaxed starting structures about the site. Where a first round of those gave a form of the wanted sort, with an even number of electrons, a learned potential proposed more. The lowest form of that sort was taken, which needn't be the lowest in the cell. Where hops were searched, it then settled, step by step, into any lower minimum that it reaches with its charge kept, either over less than 0.2 eV or, if that minimum is no hop away, by a way no higher than its lowest hop. The film wasn't annealed about it. Only the ion F⁻ was searched, between the film's atoms or in the place of an O that it pushes out. The first starts lay within about 3.5 Å of the chosen O, and were followed wherever they relaxed to. A hop moves the defect by over 1.5 Å, or changes which anions are bonded to each other. It keeps its charge all the way, and in r²SCAN has a barrier back of at least 0.15 eV. Ways on which the charge leaves for a band weren't aimed at, and don't count. A move of under 2.5 Å counts only if the ion both loses a metal and gains one. Changing places with an O was hardly searched. A hop may only cross the void that it's in, and leaving that can take several times as much, so the lowest doesn't show how mobile it is. A hop's barrier is r²SCAN's highest saddle over the start, with no zero-point energy or correction for images. Where it has several, those within 0.1 eV of that one were tested too, and some lower ones, as where its prefactor is large. Its rate adds the waiting time over any of them that lengthens the wait by a quarter or more in some method. An untested one may still be the slowest. A rate is along that one way, and counts no time in any minimum but the start. A hop's end may fall further. A single hop may be undone, so these aren't the activation energies of diffusion. Climbing-image nudged elastic bands (NEBs) ran towards the likeliest neighbouring minima. A saddle was sought at each hump, and any that converged was relaxed down both sides, until saddles, or NEBs with no hump, joined the two ends, or a few rounds had run. The lowest hops found are given, with each sort of end in turn. Rates are from harmonic transition-state theory with quantum modes and no thermal expansion, times Skodje and Truhlar's tunnelling factor for a parabolic barrier. A prefactor is one saddle's rate divided by exp(−barrier/kT), so it includes the zero-point energy, which the barrier leaves out. Every method's rate has r²SCAN's prefactor, in which any other mode within 15 cm⁻¹ of zero counts as 15. The modes are the whole cell's, at the lower cutoff. Structures and charges are r²SCAN's. A way that was still unjoined after a few rounds of NEBs was dropped, unless those put it under every joined hop, in which case more were run. In, Ga and Zn count as bonded to O, F or N within 2.65, 2.35 and 2.5 Å, and to Cl within 0.35 more. Two anions are bonded within 2.1 Å, or 2.3 with Cl. A metal's count of O leaves out an added O₂. Its bond to O is broken or made if it passes that length by 0.15 Å on both sides.", "film's_making": "The film is modelled by 6 cubic, periodic and stoichiometric cells of 168 atoms, with no surface and no hydrogen of their own. A learned potential cooled each from a melt, at 10 K/ps from 1,900 to 700 K, at no pressure. 2 more of this film's cells were dropped for beginning to crystallise. r²SCAN relaxed the cells to zero pressure, though a cube keeps a shear stress of about 1 GPa, and aged them: it put a vacancy (neutral, and +2) or a proton at each O, or a hydride beside each metal atom, relaxed, undid that and relaxed again, and kept any form that was over 0.04 eV lower with no O–O or metal–metal bond. A wider search can still find lower ones. A sputtered or ALD film isn't made so, and its structure may differ.", "known_errors": "At 14 sites of seven such defects in two compositions, r²SCAN's search was repeated with about twice the starts and paths. Two, of F and Cl in an O's place, found lower starts and hadn't ended. Of the others' 14 lowest barriers, eight stayed within 0.05 eV, and six fell, by 3 to 23%, so a lower hop is often missed. Converged again in cells four times as large, in r²SCAN at the lower cutoff, 13 barriers moved by 0.06 eV (root mean square; 4% of their mean), and one of them by about 20%. Another, which moves 26 atoms, didn't converge there. At the same structures, 94 r²SCAN barriers, none of them O₂'s, differed in VASP by 0.05 eV (root mean square; 4% of their mean), and the oxide ion's by 9%. Against the RPA at the same structures, 131 barriers of F, Cl, N₂ and the oxide ion differed by 8% in r²SCAN, 4% in HSE06, 5% in DD-PBE0 and 14% in HISS (root mean squares, over their mean of 1.3 eV). These defects' prefactors weren't tested, and nor was the harmonic approximation.", "lab_check": "We know of no measured barrier or rate that is surely this defect's, so these values are unchecked.", "cell": {"atoms": "In32 Ga16 Zn24 O96", "side_Å": 12.83, "film's_density_g/cm³": 6.04}, "site": "cell 1, site 120, an O that was chosen at random, apart from its cell's others", "charges": [{"charge": "−1", "start": {"it_is": "a fluoride ion", "its_anions": [{"atom": "F", "its_metals_(and_how_many_O_each_has)": "Zn at 2.05 Å (4 O), Zn at 2.22 Å (4 O), Zn at 2.25 Å (4 O)", "Bader_charge_e": -0.81}]}, "search": "21 relaxations at neighbouring places, 30 NEBs and 33 saddles, some of which may be the same", "hops": [{"hop": "F moves to another place", "its_move_Å": 4.01, "its_metals": {"kept": "none", "lost": "Zn3", "gained": "InZn"}, "saddles_on_the_way": 2, "film's_change": {"furthest_move": "F by 4.01 Å", "move_over_0.5_Å": "1 F, 3 O and 1 Zn", "bonds_broken": "2 In–O and 1 Zn–O", "bonds_made": "2 In–O and 1 Zn–O"}, "saddle": {"its_unstable_mode_moves_most": "F", "its_anions": [{"atom": "F", "its_metals_(and_how_many_O_each_has)": "Zn at 2.04 Å (4 O), Zn at 2.26 Å (4 O)", "Bader_charge_e": -0.82}], "atoms_within_3.5_Å_of_the_moving_F_xyz": "F 0.00 0.00 0.00; Zn -1.40 0.20 -1.46; Zn 0.17 2.20 0.47; Zn 0.98 -1.62 -1.67; O -1.73 1.88 0.27; Zn 1.29 -1.70 1.43; O 2.25 -1.27 -0.20; O -0.92 -1.65 -2.14; Zn 2.90 0.44 0.55; In -1.96 0.94 2.13; O 1.98 1.96 1.23; O -0.28 -2.61 1.96; O -3.19 -0.27 -0.95; O -0.35 2.27 2.58", "imaginary_wavenumber_cm⁻¹": 70}, "end": {"it_is": "a fluoride ion", "its_anions": [{"atom": "F", "its_metals_(and_how_many_O_each_has)": "Zn at 2.10 Å (4 O), In at 2.13 Å (5 O)", "Bader_charge_e": -0.8}]}, "end_over_the_start_eV": {"r²SCAN": 0.82, "HSE06": 0.81, "DD-PBE0": 0.81, "HISS": 0.8}, "barrier_eV": {"r²SCAN": 1.23, "HSE06": 1.2, "DD-PBE0": 1.19, "HISS": 1.2}, "barrier's_range_across_methods": {"eV": 0.04, "percent_of_their_mean": 3}, "zero-point_change_eV": 0.01, "other_saddles_that_slow_it": [{"over_r²SCAN's_highest_eV": {"r²SCAN": -0.03, "HSE06": 0.01, "DD-PBE0": 0.02, "HISS": 0.06}, "imaginary_wavenumber_cm⁻¹": 80, "zero-point_change_eV": 0.0, "prefactor_THz": {"100 °C": 3.2, "250 °C": 3.4, "400 °C": 3.4}}], "rates": {"100 °C": {"prefactor_THz": 5.4, "log10_of_the_rate_per_second": {"r²SCAN": -4.1, "HSE06": -3.9, "DD-PBE0": -3.9, "HISS": -4.5}, "range_in_decades": 0.6}, "250 °C": {"prefactor_THz": 5.9, "log10_of_the_rate_per_second": {"r²SCAN": 0.6, "HSE06": 0.8, "DD-PBE0": 0.7, "HISS": 0.3}, "range_in_decades": 0.4}, "400 °C": {"prefactor_THz": 6.1, "log10_of_the_rate_per_second": {"r²SCAN": 3.2, "HSE06": 3.3, "DD-PBE0": 3.3, "HISS": 3.0}, "range_in_decades": 0.3}}, "notes": ["Its rates count the other saddle given too, while the barrier and the prefactor beside them are those of r²SCAN's highest alone. A height over it is from single points at both saddles, as the search left them, with spin tested only at a narrow gap."]}, {"hop": "F moves to another place", "its_move_Å": 3.15, "its_metals": {"kept": "Zn", "lost": "Zn2", "gained": "In2Zn"}, "saddles_on_the_way": 4, "film's_change": {"furthest_move": "F by 3.15 Å", "move_over_0.5_Å": "1 F and 4 O", "bonds_broken": "2 In–O and 3 Zn–O", "bonds_made": "2 In–O, 1 Ga–O and 3 Zn–O"}, "saddle": {"its_unstable_mode_moves_most": "F", "its_anions": [{"atom": "F", "its_metals_(and_how_many_O_each_has)": "Zn at 1.95 Å (3 O), Zn at 2.01 Å (3 O)", "Bader_charge_e": -0.81}], "atoms_within_3.5_Å_of_the_moving_F_xyz": "F 0.00 0.00 0.00; Zn -1.79 0.32 0.72; Zn 1.06 -1.46 0.90; Ga 2.17 0.90 -0.85; O 2.25 -1.02 -0.51; O -1.47 2.15 0.27; O 0.96 2.28 -1.22; O 2.18 1.54 1.06; In 0.39 2.73 0.99; O -2.51 -1.49 0.77; O 0.18 -1.78 2.49; O 0.18 -3.08 -0.02; Ga 1.67 -1.69 -2.26; O -0.12 -1.97 -2.64; Zn -0.33 2.13 -2.73; Zn -1.13 -2.96 1.47", "imaginary_wavenumber_cm⁻¹": 54}, "end": {"it_is": "a fluoride ion", "its_anions": [{"atom": "F", "its_metals_(and_how_many_O_each_has)": "Zn at 2.06 Å (4 O), Zn at 2.07 Å (3 O), In at 2.40 Å (5 O), In at 2.65 Å (5 O)", "Bader_charge_e": -0.82}]}, "end_over_the_start_eV": {"r²SCAN": 1.13, "HSE06": 1.18, "DD-PBE0": 1.18, "HISS": 1.24}, "barrier_eV": {"r²SCAN": 1.55, "HSE06": 1.55, "DD-PBE0": 1.56, "HISS": 1.61}, "barrier's_range_across_methods": {"eV": 0.06, "percent_of_their_mean": 4}, "zero-point_change_eV": 0.01, "other_saddles_that_slow_it": [{"over_r²SCAN's_highest_eV": {"r²SCAN": -0.03, "HSE06": -0.06, "DD-PBE0": -0.06, "HISS": -0.09}, "imaginary_wavenumber_cm⁻¹": 54, "zero-point_change_eV": 0.02, "prefactor_THz": {"100 °C": 3.4, "250 °C": 3.9, "400 °C": 4.1}}], "rates": {"100 °C": {"prefactor_THz": 2.8, "log10_of_the_rate_per_second": {"r²SCAN": -8.6, "HSE06": -8.6, "DD-PBE0": -8.7, "HISS": -9.3}, "range_in_decades": 0.8}, "250 °C": {"prefactor_THz": 3.2, "log10_of_the_rate_per_second": {"r²SCAN": -2.6, "HSE06": -2.6, "DD-PBE0": -2.6, "HISS": -3.1}, "range_in_decades": 0.5}, "400 °C": {"prefactor_THz": 3.3, "log10_of_the_rate_per_second": {"r²SCAN": 0.8, "HSE06": 0.8, "DD-PBE0": 0.7, "HISS": 0.4}, "range_in_decades": 0.4}}, "notes": ["Its rates count the other saddle given too, while the barrier and the prefactor beside them are those of r²SCAN's highest alone. A height over it is from single points at both saddles, as the search left them, with spin tested only at a narrow gap."]}], "barriers_of_the_other_hops_that_were_found,_in_r²SCAN_at_the_lower_cutoff_eV": [1.56, 1.56, 1.92, 2.28, 2.32, 2.32, 2.42], "notes": ["At the start, relaxing in HSE06 led to another structure, with a move of 0.5 Å, so that has no value."]}], "note_on_the_runs": "A run of rough relaxations has up to four, with the time of all and the steps of the longest.", "run_times": ["rough r²SCAN relaxations of a search, in our DFT code, 6 runs (169 atoms): 632 to 2,280 s each on 4 vCPUs (AMD EPYC, Intel Xeon).", "rough r²SCAN bands, with their saddles and descents, in our DFT code, 30 runs (169 atoms): 221 to 8,014 s each on 4 vCPUs (AMD EPYC, AMD EPYC 9755, Intel Xeon).", "r²SCAN saddle search and single point, in our DFT code, 2 runs (169 atoms): 294 to 305 s each on 8 vCPUs (AMD EPYC 9755).", "single points in HSE06, DD-PBE0, HISS, with the search for lower states, in our DFT code, 4 runs (169 atoms): 39 to 42 s each on one H100.", "HSE06 saddle search and single point, in our DFT code, 2 runs (169 atoms): 29 to 35 s each on one H100.", "r²SCAN relaxation and single point, in our DFT code, 2 runs (169 atoms): 232 to 247 s each on 8 vCPUs (AMD EPYC 9755).", "HSE06 relaxation and single point, in our DFT code, 2 runs (169 atoms): 22 to 23 s each on one H100.", "the whole cell's rough r²SCAN force constants, by finite differences, in our DFT code, 5 runs (169 atoms): 197 to 236 s each on one H100.", "single points in r²SCAN, HSE06, DD-PBE0, HISS, with the search for lower states, in our DFT code, 4 runs (169 atoms): 43 to 62 s each on one H100."]}